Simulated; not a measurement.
{"formula": "BaNi2Bi2", "space_group": "I4/mmm", "property": "orbital make-up of the electronic states", "method": {"name": "r²SCAN, with Löwdin's projections of the states", "program": "our DFT code", "known_error": "In our tests on 61 crystals, our DFT code and VASP agreed within 0.05 eV on a centre and 1 point on a share nine times in ten, but another choice of orbitals often changes a share by 10 to 60% of itself, and typically moves a centre by 0.1 eV, or by 0.3 for an early metal's d and 0.7 for a metal's p."}, "notes": ["Our DFT code projects the states on free atoms' orbitals, made orthogonal by Löwdin's method, and our own script averages over energy, so counts and shares are approximate.", "A shell's centre is the mean energy of the middle 80% of its filled states, over all its element's atoms, and its marks are the means around their 10% and 90% points. Its count includes its share of the bonds, so a formally empty shell has one too.", "Energies are from the Fermi level, and states are counted down to −12 eV, or −17 for Ba 5p, Bi 6s and Bi 6p. A shell may have gaps between its marks, so its centre is a mean and needn't be a level. Weight in a distant band can pull a mark far out, and the centre too.", "Densities of states are of both spins, and are converged to about 5%, except beside narrow peaks and in dips. Those at the Fermi level are averaged over about 0.1 eV, so beside a steep edge they take in its tail.", "The rest of the states lies in shells that aren't named, such as most elements' outer s, or in no orbital, as between the atoms. Most metals' empty p shells aren't projected on, so their neighbours' counts and shares take in part of that weight.", "The empty d shell of Ba is projected on for the shares, and not for the counts.", "The d shell of Ba is wide enough to take in part of the neighbours' states, so its weight at the Fermi level can be too high.", "These states are calculated without spin–orbit coupling, which would split Ba 5p and Bi 6p."], "caution": "The crystal's structure or ground state is in some doubt; see the notes after the results.", "values": {"filled_shells": {"Ba 5p": {"electrons_per_atom": 6.0, "centre_eV": -13.93, "lower_mark_eV": -14.2, "upper_mark_eV": -13.4}, "Ni 3d": {"electrons_per_atom": 9.0, "centre_eV": -1.54, "lower_mark_eV": -2.8, "upper_mark_eV": -0.6}, "Bi 6s": {"electrons_per_atom": 1.8, "centre_eV": -11.33, "lower_mark_eV": -12.2, "upper_mark_eV": -8.1}, "Bi 6p": {"electrons_per_atom": 3.9, "centre_eV": -3.17, "lower_mark_eV": -4.9, "upper_mark_eV": -0.9}}, "states_at_the_fermi_level_per_eV_per_atom": 0.56, "mean_states_per_eV_per_atom_in_ranges_from_the_fermi_level": {"−1.5 to 0 eV": 1.64, "−0.3 to 0 eV": 0.73, "0 to 0.3 eV": 0.52, "0 to 1.5 eV": 0.45}, "shares_at_the_fermi_level_percent": {"Ni 3d": 47, "Bi 6p": 27, "Ba 5d": 18, "Bi 6s": 2, "the rest": 6}, "states_at_the_fermi_level_per_eV_per_atom_of_its_element": {"Ba 5d": 0.49, "Ni 3d": 0.66, "Bi 6s": 0.025, "Bi 6p": 0.38}}, "structure": {"cell": {"a": 4.648, "c": 11.506}, "sites": [["Ba", "2a", 0, 0, 0], ["Ni", "4d", 0, 0.5, 0.25], ["Bi", "4e", 0, 0, 0.352]], "relaxed_in": "r²SCAN", "starting_structure": "a guess, made by putting other elements into another crystal's structure, and relaxing or resizing it with learned potentials"}, "ground_state": {"method": "r²SCAN", "program": "our DFT code", "energy_above_hull_meV_per_atom": 140, "magnetic_order": "none"}, "notes_on_the_results": {"notes": ["Within 1.5 eV of the Fermi level the density of states, per eV and atom and averaged over about 0.1 eV, is highest (4.53) at −1.40 eV. It stays above half of that from −1.58 to −1.23 eV, which reaches beyond those 1.5 eV. Within 1.5 eV of the Fermi level it is lowest (0.31) at +1.25 eV.", "The remaining notes are on the crystal's structure and ground state.", "Another structure of this formula, one built by analogy with a form of BaNi₂As₂, in space group C2/m, lies 36 meV per atom below the crystal."]}, "run_times": {"this_property": ["Our DFT code, r²SCAN single point with density of states, 2 runs (5 atoms, 8×8×8 k-mesh, 15×15×15 k-mesh for the density of states): 19 to 23 s each on 4 vCPUs (AMD EPYC).", "Of these, the runs added for the analysis of the shells (methods run: r²SCAN) used 92 vCPU-seconds.", "Of these, the runs added for the analysis of the Fermi level (methods run: r²SCAN) used 76 vCPU-seconds.", "A calculation may also rest on runs that weren't added for it."]}}